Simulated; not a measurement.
{"series": "The ideal strength of baddeleyite crystals in tension along [0 0 1]", "what_changes": "the crystal", "about": "These values are gathered from the members' own records, and the series may have further members that aren't given here. A pair of members is compared in the methods that have both. The methods disagree on it if two put it in opposite orders, each by more than any stated margin, and it's otherwise too close to tell if one is within that margin. Signs are counted likewise. A percentage is null where the mean size is within the margin. Agreement between methods doesn't show that they're right.", "quantities": [{"quantity": "the peak stress, in GPa", "methods_and_checks": ["The ideal strength is the first peak of the true stress against the engineering strain, along a path that keeps the cell's periodicity and the symmetry that the load leaves. It is an upper bound for a crystal with no defects, and real ones usually fail far below it. Each functional followed its own path in VASP 6.6.1 (a patched build), but any value of HSE06's is an estimate from a single point. On the cases calculated so far, the main method missed its check against published measurements, most of them taken from abstracts or at second hand: the limit in tension should be at least the strength of the best whiskers, nanowires and sheets, and was 2.4 times that at the median of 31 axes. But it was over 10% below in 5, mostly fcc metals along [1 1 0], whose measurements are themselves doubtful. Over all, the order was right in 84% of the pairs whose measurements differ by over 30%."], "members": [{"member": "baddeleyite ZrO2", "note": "The functionals peak at very different strains, so they may not fail in the same way.", "r2SCAN": 15.7, "PBEsol": 18.2, "RPBE": 8.16, "HSE06": 15.6}, {"member": "baddeleyite HfO2", "r2SCAN": 16.9, "PBEsol": 18.8, "RPBE": 10.9, "HSE06": 15.5}], "agreement": {"margin": 0.2, "all methods": {"on_each_member's_sign": {"agree": 2, "disagree": 0}, "on_each_pair's_order": {"agree": 0, "disagree": 0, "too_close_to_tell": 1}}, "PBEsol against r2SCAN": {"on_each_member's_sign": {"agree": 2, "disagree": 0}, "on_each_pair's_order": {"agree": 1, "disagree": 0}, "mean_difference": 2.2, "mean_absolute_difference_as_percent_of_the_mean_size": 13.5, "mean_absolute_difference_in_changes_between_members_as_percent_of_their_mean_size": 50.0}, "RPBE against r2SCAN": {"on_each_member's_sign": {"agree": 2, "disagree": 0}, "on_each_pair's_order": {"agree": 1, "disagree": 0}, "mean_difference": -6.77, "mean_absolute_difference_as_percent_of_the_mean_size": 41.5, "mean_absolute_difference_in_changes_between_members_as_percent_of_their_mean_size": 128.3}, "HSE06 against r2SCAN": {"on_each_member's_sign": {"agree": 2, "disagree": 0}, "on_each_pair's_order": {"agree": 0, "disagree": 0, "too_close_to_tell": 1}, "mean_difference": -0.75, "mean_absolute_difference_as_percent_of_the_mean_size": 4.6, "mean_absolute_difference_in_changes_between_members_as_percent_of_their_mean_size": 108.3}}}, {"quantity": "the strain at the peak, in per cent", "methods_and_checks": ["The ideal strength is the first peak of the true stress against the engineering strain, along a path that keeps the cell's periodicity and the symmetry that the load leaves. It is an upper bound for a crystal with no defects, and real ones usually fail far below it. Each functional followed its own path in VASP 6.6.1 (a patched build), but any value of HSE06's is an estimate from a single point. On the cases calculated so far, the main method missed its check against published measurements, most of them taken from abstracts or at second hand: the limit in tension should be at least the strength of the best whiskers, nanowires and sheets, and was 2.4 times that at the median of 31 axes. But it was over 10% below in 5, mostly fcc metals along [1 1 0], whose measurements are themselves doubtful. Over all, the order was right in 84% of the pairs whose measurements differ by over 30%."], "members": [{"member": "baddeleyite ZrO2", "note": "The functionals peak at very different strains, so they may not fail in the same way.", "r2SCAN": 8.1, "PBEsol": 9.4, "RPBE": 4.7}, {"member": "baddeleyite HfO2", "r2SCAN": 7.5, "PBEsol": 8.8, "RPBE": 5.6}], "agreement": {"margin": 2.0, "all methods": {"on_each_member's_sign": {"agree": 2, "disagree": 0}, "on_each_pair's_order": {"agree": 0, "disagree": 0, "too_close_to_tell": 1}}, "PBEsol against r2SCAN": {"on_each_member's_sign": {"agree": 2, "disagree": 0}, "on_each_pair's_order": {"agree": 0, "disagree": 0, "too_close_to_tell": 1}, "mean_difference": 1.3, "mean_absolute_difference_as_percent_of_the_mean_size": 16.7, "mean_absolute_difference_in_changes_between_members_as_percent_of_their_mean_size": null}, "RPBE against r2SCAN": {"on_each_member's_sign": {"agree": 2, "disagree": 0}, "on_each_pair's_order": {"agree": 0, "disagree": 0, "too_close_to_tell": 1}, "mean_difference": -2.65, "mean_absolute_difference_as_percent_of_the_mean_size": 34.0, "mean_absolute_difference_in_changes_between_members_as_percent_of_their_mean_size": null}}}]}